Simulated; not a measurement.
{"series": "Wet etching by OH⁻ with N(CH₃)₄⁺, with 3 further water molecules: Si–NHSiH₃, with NH₂ or OH on the centre", "what_changes": "the number of OH groups on the centre", "about": "These values are gathered from the members' own records, and the series may have further members that aren't given here. A pair of members is compared in the methods that have both. The methods disagree on it if two put it in opposite orders, each by more than any stated margin, and it's otherwise too close to tell if one is within that margin. Signs are counted likewise. A percentage is null where the mean size is within the margin. Agreement between methods doesn't show that they're right.", "quantities": [{"quantity": "the free-energy barrier at 25 °C, in kJ/mol, as the largest rise from the separate reactants, their complex or an intermediate", "methods_and_checks": ["Each cluster is a free molecule, whose name gives the bond that breaks after a dash, or as atoms 1 and 2 of its SMILES, and one step's rate isn't a film's etch rate. The functionals' values are def2-TZVPD single points by PySCF 2.15.1, in SMD water unless another continuum is named, on B3LYP-D4's structures, which a learned potential proposed, and with B3LYP-D4's vibrations. Any CCSD(T) is Psi4 1.11's DLPNO, with MP2's correction to the basis limit and ωB97M-V's solvation. The separate reactants are the cluster alone, and the etchant with its waters, each at 1 mol/L but for water, which is pure. Every method's barrier is along the path whose top is the lowest found by ωB97M-V, though it may start from a minimum beside that path, and every method's highest free energy is on that same path, which needn't be the lowest by the other methods. These calculations missed their check against measurements. ωB97M-V's barriers are 13 kJ/mol (17%) off on average for molecules in water, and order 49 of 53 clearly different pairs rightly, but its differences are about as far off as the measured ones are large. Against films' etch rates it's 27 kJ/mol (30%) off for Si, Ge and their compounds, and 44 (54%) too low for metals' oxides. It orders only 24 of 35 clear pairs of films rightly, and wrongly makes nitride faster than silica in dilute HF, and Ge slower than Si in H₂O₂.", "Water's own path also runs in such a bath, so a barrier above water's doesn't mean that this etchant slows the step.", "The etchant's parts start together, and the cost of bringing them together from a dilute bath is left out."]}, {"quantity": "the path's highest free energy above the separate reactants at 25 °C, in kJ/mol", "methods_and_checks": ["Each cluster is a free molecule, whose name gives the bond that breaks after a dash, or as atoms 1 and 2 of its SMILES, and one step's rate isn't a film's etch rate. The functionals' values are def2-TZVPD single points by PySCF 2.15.1, in SMD water unless another continuum is named, on B3LYP-D4's structures, which a learned potential proposed, and with B3LYP-D4's vibrations. Any CCSD(T) is Psi4 1.11's DLPNO, with MP2's correction to the basis limit and ωB97M-V's solvation. The separate reactants are the cluster alone, and the etchant with its waters, each at 1 mol/L but for water, which is pure. Every method's barrier is along the path whose top is the lowest found by ωB97M-V, though it may start from a minimum beside that path, and every method's highest free energy is on that same path, which needn't be the lowest by the other methods. These calculations missed their check against measurements. ωB97M-V's barriers are 13 kJ/mol (17%) off on average for molecules in water, and order 49 of 53 clearly different pairs rightly, but its differences are about as far off as the measured ones are large. Against films' etch rates it's 27 kJ/mol (30%) off for Si, Ge and their compounds, and 44 (54%) too low for metals' oxides. It orders only 24 of 35 clear pairs of films rightly, and wrongly makes nitride faster than silica in dilute HF, and Ge slower than Si in H₂O₂.", "Water's own path also runs in such a bath, so a barrier above water's doesn't mean that this etchant slows the step.", "The etchant's parts start together, and the cost of bringing them together from a dilute bath is left out."], "members": [{"member": "Si(NH₂)₃–NHSiH₃", "ωB97M-V": 71.6, "PBE0-D3(BJ)": 71.4, "r²SCAN-D4": 69.3, "LC-ωPBE-D3(BJ)": 74.4, "ωB97M-V in C-PCM": 81.2}, {"member": "Si(NH₂)₂(OH)–NHSiH₃", "ωB97M-V": 54.3, "PBE0-D3(BJ)": 55.6, "r²SCAN-D4": 52.6, "LC-ωPBE-D3(BJ)": 57.5, "ωB97M-V in C-PCM": 55.5}, {"member": "Si(NH₂)(OH)₂–NHSiH₃", "ωB97M-V": 50.5, "PBE0-D3(BJ)": 44.9, "r²SCAN-D4": 39.0, "LC-ωPBE-D3(BJ)": 51.0, "ωB97M-V in C-PCM": 52.6}, {"member": "Si(OH)₃–NHSiH₃", "ωB97M-V": 39.1, "PBE0-D3(BJ)": 39.0, "r²SCAN-D4": 30.2, "LC-ωPBE-D3(BJ)": 41.7, "ωB97M-V in C-PCM": 33.2}], "agreement": {"margin": 4.0, "all methods": {"on_each_member's_sign": {"agree": 4, "disagree": 0}, "on_each_pair's_order": {"agree": 5, "disagree": 0, "too_close_to_tell": 1}}, "PBE0-D3(BJ) against ωB97M-V": {"on_each_member's_sign": {"agree": 4, "disagree": 0}, "on_each_pair's_order": {"agree": 5, "disagree": 0, "too_close_to_tell": 1}, "mean_difference": -1.15, "mean_absolute_difference_as_percent_of_the_mean_size": 3.3, "mean_absolute_difference_in_changes_between_members_as_percent_of_their_mean_size": 20.5}, "r²SCAN-D4 against ωB97M-V": {"on_each_member's_sign": {"agree": 4, "disagree": 0}, "on_each_pair's_order": {"agree": 5, "disagree": 0, "too_close_to_tell": 1}, "mean_difference": -6.1, "mean_absolute_difference_as_percent_of_the_mean_size": 11.3, "mean_absolute_difference_in_changes_between_members_as_percent_of_their_mean_size": 35.5}, "LC-ωPBE-D3(BJ) against ωB97M-V": {"on_each_member's_sign": {"agree": 4, "disagree": 0}, "on_each_pair's_order": {"agree": 5, "disagree": 0, "too_close_to_tell": 1}, "mean_difference": 2.28, "mean_absolute_difference_as_percent_of_the_mean_size": 4.2, "mean_absolute_difference_in_changes_between_members_as_percent_of_their_mean_size": 8.2}, "ωB97M-V in C-PCM against ωB97M-V": {"on_each_member's_sign": {"agree": 4, "disagree": 0}, "on_each_pair's_order": {"agree": 5, "disagree": 0, "too_close_to_tell": 1}, "mean_difference": 1.75, "mean_absolute_difference_as_percent_of_the_mean_size": 8.7, "mean_absolute_difference_in_changes_between_members_as_percent_of_their_mean_size": 46.8}}}]}